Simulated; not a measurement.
{"series": "Selective deposition: Ru(tmm)(CO)₃ [tricarbonyl(trimethylenemethane)ruthenium] on a layer of each inhibitor on bare TiN(100)", "what_changes": "the inhibitor", "about": "These values are gathered from the members' own records, and the series may have further members that aren't given here. A pair of members is compared in the methods that have both. The methods disagree on it if two put it in opposite orders, each by more than any stated margin, and it's otherwise too close to tell if one is within that margin. Signs are counted likewise. A percentage is null where the mean size is within the margin. Agreement between methods doesn't show that they're right.", "quantities": [{"quantity": "the whole precursor's adsorption energy on the full layer, in eV", "methods_and_checks": ["Plane-wave PAW DFT on slabs in the DFT code. Learned potentials proposed the structures, r²SCAN+rVV10 converged them, and any other method is a single point on those. Energies have no zero-point terms. Each member has the fastest of its searched reactions, by transition-state theory at 250 °C and 10 Pa, so the sort can change along the series. A product can fall back until its by-product leaves, or until a further step uses it up, which is assumed to take a second. An H atom that splits off an arriving molecule on a metal is assumed not to return. The layer is one packing in a small periodic cell, on an ideal slab, and a missing molecule repeats in every cell. A real layer has a range of gaps, and boundaries and dirt, and can spread aside to make room. A co-reactant can also change it, as by hydrolysing a silane's remaining ligands. So these numbers don't say whether a real film grows. No barrier in a layer has been checked against a measurement. Forty cases on layers were searched again, from another seed and with twice the effort. In r²SCAN+rVV10, 76 bound states moved by 0.06 eV on average (5% of the binding), and three were lower by 0.2 to 0.9 eV. 126 reactions' tops moved by 0.15 eV (13% of their mean distance from the gas's level): 12 were lower by 0.2 to 1.3 eV, and 14 higher by 0.2 to 1.0. So the fastest rate at 250 °C moved over a hundredfold on 17 of 75 faces. Both searches share their potentials and their rules for sites, and can miss the same path. These are calculated steps on ideal slabs, and no forecast of whether or where a film grows, even where the methods agree. A rule that we built on such steps called 22 of 50 published cases of selective deposition rightly (44%), where always saying “no selectivity” gets 25."], "members": [{"member": "APTES [(3-aminopropyl)triethoxysilane]", "r²SCAN+rVV10": -0.55, "rev-vdW-DF2": -0.42, "optB88-vdW": -0.67}, {"member": "BuCCH [1-hexyne]", "r²SCAN+rVV10": -0.4, "rev-vdW-DF2": -0.35, "optB88-vdW": -0.52}, {"member": "BuNH₂ [butylamine]", "r²SCAN+rVV10": -0.3, "rev-vdW-DF2": -0.24, "optB88-vdW": -0.4}, {"member": "EtI [iodoethane]", "r²SCAN+rVV10": -1.4, "rev-vdW-DF2": -1.07, "optB88-vdW": -1.35}, {"member": "EtOH [ethanol]", "r²SCAN+rVV10": -0.41, "rev-vdW-DF2": -0.35, "optB88-vdW": -0.53}, {"member": "IMe [1,3-dimethylimidazol-2-ylidene]", "r²SCAN+rVV10": -0.72, "rev-vdW-DF2": -0.59, "optB88-vdW": -0.88}, {"member": "PhNMe₂ [N,N-dimethylaniline]", "r²SCAN+rVV10": -0.59, "rev-vdW-DF2": -0.49, "optB88-vdW": -0.69}, {"member": "PhSH [benzenethiol]", "r²SCAN+rVV10": -0.53, "rev-vdW-DF2": -0.44, "optB88-vdW": -0.66}, {"member": "SiMe₂(NMe₂)₂ [bis(dimethylamino)dimethylsilane]", "r²SCAN+rVV10": -0.77, "rev-vdW-DF2": -0.59, "optB88-vdW": -0.85}, {"member": "acetone", "r²SCAN+rVV10": -0.59, "rev-vdW-DF2": -0.4, "optB88-vdW": -0.67}, {"member": "butanal", "r²SCAN+rVV10": -0.51, "rev-vdW-DF2": -0.39, "optB88-vdW": -0.65}, {"member": "ethanedithiol [1,2-ethanedithiol]", "r²SCAN+rVV10": -0.52, "rev-vdW-DF2": -0.38, "optB88-vdW": -0.59}, {"member": "hexyne [3-hexyne]", "r²SCAN+rVV10": -0.59, "rev-vdW-DF2": -0.39, "optB88-vdW": -0.66}, {"member": "iPrOH [isopropanol]", "rev-vdW-DF2": -0.38, "optB88-vdW": -0.57}, {"member": "nPrCOOH [butanoic acid]", "rev-vdW-DF2": -0.37, "optB88-vdW": -0.61}, {"member": "pyridine", "r²SCAN+rVV10": -0.42, "rev-vdW-DF2": -0.33, "optB88-vdW": -0.54}, {"member": "thiophene", "r²SCAN+rVV10": -0.81, "rev-vdW-DF2": -0.58}, {"member": "triazole [1,2,4-triazole]", "r²SCAN+rVV10": -0.65, "rev-vdW-DF2": -0.54, "optB88-vdW": -0.74}]}, {"quantity": "the energy of the fastest reaction's top on the full layer, from the reactants, in eV"}, {"quantity": "the whole precursor's adsorption energy on the layer with one molecule missing, in eV", "methods_and_checks": ["Plane-wave PAW DFT on slabs in the DFT code. Learned potentials proposed the structures, r²SCAN+rVV10 converged them, and any other method is a single point on those. Energies have no zero-point terms. Each member has the fastest of its searched reactions, by transition-state theory at 250 °C and 10 Pa, so the sort can change along the series. A product can fall back until its by-product leaves, or until a further step uses it up, which is assumed to take a second. An H atom that splits off an arriving molecule on a metal is assumed not to return. The layer is one packing in a small periodic cell, on an ideal slab, and a missing molecule repeats in every cell. A real layer has a range of gaps, and boundaries and dirt, and can spread aside to make room. A co-reactant can also change it, as by hydrolysing a silane's remaining ligands. So these numbers don't say whether a real film grows. No barrier in a layer has been checked against a measurement. Forty cases on layers were searched again, from another seed and with twice the effort. In r²SCAN+rVV10, 76 bound states moved by 0.06 eV on average (5% of the binding), and three were lower by 0.2 to 0.9 eV. 126 reactions' tops moved by 0.15 eV (13% of their mean distance from the gas's level): 12 were lower by 0.2 to 1.3 eV, and 14 higher by 0.2 to 1.0. So the fastest rate at 250 °C moved over a hundredfold on 17 of 75 faces. Both searches share their potentials and their rules for sites, and can miss the same path. These are calculated steps on ideal slabs, and no forecast of whether or where a film grows, even where the methods agree. A rule that we built on such steps called 22 of 50 published cases of selective deposition rightly (44%), where always saying “no selectivity” gets 25."], "members": [{"member": "APTES [(3-aminopropyl)triethoxysilane]", "r²SCAN+rVV10": -1.82, "rev-vdW-DF2": -1.3, "optB88-vdW": -1.6}, {"member": "BuCCH [1-hexyne]", "r²SCAN+rVV10": -0.55, "optB88-vdW": -0.73}, {"member": "BuNH₂ [butylamine]", "r²SCAN+rVV10": -0.76, "rev-vdW-DF2": -0.63}, {"member": "EtI [iodoethane]", "note": "The full layer's own pose binds less well without the missing molecule.", "r²SCAN+rVV10": -1.16, "rev-vdW-DF2": -0.88, "optB88-vdW": -1.14}, {"member": "EtOH [ethanol]", "r²SCAN+rVV10": -0.6, "rev-vdW-DF2": -0.5, "optB88-vdW": -0.75}, {"member": "IMe [1,3-dimethylimidazol-2-ylidene]", "r²SCAN+rVV10": -0.83, "rev-vdW-DF2": -0.55}, {"member": "PhNMe₂ [N,N-dimethylaniline]", "r²SCAN+rVV10": -1.05, "rev-vdW-DF2": -0.8, "optB88-vdW": -1.13}, {"member": "PhSH [benzenethiol]", "r²SCAN+rVV10": -1.04, "rev-vdW-DF2": -0.87, "optB88-vdW": -1.14}, {"member": "SiMe₂(NMe₂)₂ [bis(dimethylamino)dimethylsilane]", "r²SCAN+rVV10": -0.95, "rev-vdW-DF2": -0.72, "optB88-vdW": -0.96}, {"member": "acetone", "r²SCAN+rVV10": -0.9, "rev-vdW-DF2": -0.67, "optB88-vdW": -0.95}, {"member": "butanal", "r²SCAN+rVV10": -0.58, "rev-vdW-DF2": -0.32, "optB88-vdW": -0.64}, {"member": "ethanedithiol [1,2-ethanedithiol]", "r²SCAN+rVV10": -0.9, "rev-vdW-DF2": -0.72, "optB88-vdW": -1.0}, {"member": "hexyne [3-hexyne]", "rev-vdW-DF2": -0.69}, {"member": "iPrOH [isopropanol]", "r²SCAN+rVV10": -0.58, "optB88-vdW": -0.73}, {"member": "nPrCOOH [butanoic acid]", "r²SCAN+rVV10": -0.39, "rev-vdW-DF2": -0.33, "optB88-vdW": -0.54}, {"member": "pyridine", "r²SCAN+rVV10": -0.48, "rev-vdW-DF2": -0.39, "optB88-vdW": -0.6}, {"member": "thiophene", "r²SCAN+rVV10": -1.24, "rev-vdW-DF2": -0.95, "optB88-vdW": -1.31}, {"member": "triazole [1,2,4-triazole]", "r²SCAN+rVV10": -0.97, "rev-vdW-DF2": -0.72, "optB88-vdW": -1.02}]}, {"quantity": "the energy of the fastest reaction's top on the layer with one molecule missing, from the reactants, in eV"}]}